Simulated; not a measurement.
{"series": "Adsorption of the monoaminosilanes on fluorinated monoclinic ZrO₂(-111), with 18.0 F per nm²", "what_changes": "the amino group", "about": "These values are gathered from the members' own records, and the series may have further members that aren't given here. A pair of members is compared in the methods that have both. The methods disagree on it if two put it in opposite orders, each by more than any stated margin, and it's otherwise too close to tell if one is within that margin. Signs are counted likewise. A percentage is null where the mean size is within the margin. Agreement between methods doesn't show that they're right.", "quantities": [{"quantity": "adsorption energy, in eV", "methods_and_checks": ["Plane-wave PAW DFT, with one adsorbate in a periodic slab's cell. A learned potential proposed the poses, r²SCAN+rVV10 relaxed the best, and the other functionals took its lowest structure, which they relaxed again on metals and left as it was elsewhere, so another form may be lower in them. Each value is for the lowest structure found in which the adsorbate stays whole, counted from the clean slab and the free adsorbate, and is negative for binding. A member that reacted in every start, or in effect in its lowest structure, is missing. Reactions weren't searched for and no barrier was calculated, so a member with no remark on a lower product may be only metastable too. Members can also differ in their cell, as each one's coverage shows, and unlike surfaces in their slab's thickness and in how fully they're ended."], "members": [{"member": "SiH3(NMe2)", "note": "0.8 per nm²; N bonded to the surface's Zr at 2.49 Å, with 1 Zr–O and 1 Zr–F bonds of the slab opened; counted from a metastable form of the clean slab; its class is unchecked against measurements", "r²SCAN+rVV10": -0.8, "rev-vdW-DF2": -0.6, "RPBE-D3": -0.53, "HSE06-D3": -0.78, "ωB97M-V": -0.91}, {"member": "SiH3(NiPr2)", "note": "0.8 per nm²; H bonded to the surface's Zr at 2.18 Å, with 1 Zr–F bond of the slab opened; counted from a metastable form of the clean slab; its class is unchecked against measurements", "r²SCAN+rVV10": -0.88, "rev-vdW-DF2": -0.77, "RPBE-D3": -0.75, "HSE06-D3": -1.06, "ωB97M-V": -0.89}, {"member": "SiH3(NSi2H6)", "note": "0.8 per nm²; H bonded to the surface's Zr at 2.18 Å, with 1 Zr–F bond of the slab opened; counted from a metastable form of the clean slab; its class is unchecked against measurements", "r²SCAN+rVV10": -0.64, "rev-vdW-DF2": -0.56, "RPBE-D3": -0.57, "HSE06-D3": -0.89, "ωB97M-V": -0.69}], "agreement": {"margin": 0.05, "all methods": {"on_each_member's_sign": {"agree": 3, "disagree": 0}, "on_each_pair's_order": {"agree": 1, "disagree": 1, "too_close_to_tell": 1}}, "rev-vdW-DF2 against r²SCAN+rVV10": {"on_each_member's_sign": {"agree": 3, "disagree": 0}, "on_each_pair's_order": {"agree": 2, "disagree": 0, "too_close_to_tell": 1}, "mean_difference": 0.13, "mean_absolute_difference_as_percent_of_the_mean_size": 16.8, "mean_absolute_difference_in_changes_between_members_as_percent_of_their_mean_size": 50.0}, "RPBE-D3 against r²SCAN+rVV10": {"on_each_member's_sign": {"agree": 3, "disagree": 0}, "on_each_pair's_order": {"agree": 2, "disagree": 0, "too_close_to_tell": 1}, "mean_difference": 0.157, "mean_absolute_difference_as_percent_of_the_mean_size": 20.3, "mean_absolute_difference_in_changes_between_members_as_percent_of_their_mean_size": 83.3}, "HSE06-D3 against r²SCAN+rVV10": {"on_each_member's_sign": {"agree": 3, "disagree": 0}, "on_each_pair's_order": {"agree": 2, "disagree": 1}, "mean_difference": -0.137, "mean_absolute_difference_as_percent_of_the_mean_size": 19.4, "mean_absolute_difference_in_changes_between_members_as_percent_of_their_mean_size": 112.5}, "ωB97M-V against r²SCAN+rVV10": {"on_each_member's_sign": {"agree": 3, "disagree": 0}, "on_each_pair's_order": {"agree": 2, "disagree": 0, "too_close_to_tell": 1}, "mean_difference": -0.0567, "mean_absolute_difference_as_percent_of_the_mean_size": 7.3, "mean_absolute_difference_in_changes_between_members_as_percent_of_their_mean_size": 41.7}}}]}